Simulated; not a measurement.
{"material": "A monolayer of CuInP₂S₆, of CuInP₂S₆'s type, at +4% biaxial strain, with 180° walls", "series": ["180° walls in a monolayer of CuInP₂S₆: the biaxial strain changes"], "method": "Plane-wave PAW DFT in VASP, with static nuclei and no spin or spin–orbit coupling, for a free-standing layer. The layer's type of structure is assumed, and it may never have been made in that form. Stripes of the two polarities, with two uncharged walls along the first lattice vector, are relaxed in r²SCAN+rVV10, PBEsol and LDA, each on its own uniform layer's lattice, at 600 eV and 5×2 k-points in the wider cell. The starts aren't shaken, so a wall may be at a minimum or at the top of its barrier to motion, and no reconstruction was searched for. The FFT grids are set by hand, so that compared runs share them, and VASP warns wherever one is under its accurate size.", "definitions": "The cell is hexagonal, with 10 atoms. The polar shift is the height of the mobile ion (Cu or Ag) over the middle of the chalcogens' two planes. A wall's energy is half the stripes' over the uniform layer's in the same cell, per length, and is negative if stripes are preferred. The stripes' stray fields and the layer's bending add to it, so it goes on changing with their width. It's a lone wall's only where the stripes reach nearly the whole uniform shift. Its width is twice the uniform shift over the steepest gradient between rows, and so can't be much under their spacing.", "known_errors": ["These walls weren't checked against measurements. Their energy follows the depth of the polar well, which differs widely between the methods."], "walls that start between two rows of mobile ions, in a period of 2 cells": {"energy_of_a_wall_meV_per_A": {"r²SCAN+rVV10": -14.19, "PBEsol": -14.18, "LDA": -12.02}, "share_of_the_uniform_shift_that_the_stripes_reach": {"r²SCAN+rVV10": 1.03, "PBEsol": 1.04, "LDA": 1.03}, "r²SCAN+rVV10": {"distance_between_walls_A": 5.5, "polar_shift_of_each_row_A": [-1.395, 1.395], "polar_shift_with_no_walls_A": 1.348}}, "walls that start between two rows of mobile ions, in a period of 4 cells": {"energy_of_a_wall_meV_per_A": {"r²SCAN+rVV10": -21.54, "PBEsol": -21.62, "LDA": -17.68}, "width_A": {"r²SCAN+rVV10": 5.5, "PBEsol": 5.4, "LDA": 5.4}, "share_of_the_uniform_shift_that_the_stripes_reach": {"r²SCAN+rVV10": 1.03, "PBEsol": 1.03, "LDA": 1.03}, "r²SCAN+rVV10": {"distance_between_walls_A": 11.0, "polar_shift_of_each_row_A": [-1.38, 1.384, 1.38, -1.384], "polar_shift_with_no_walls_A": 1.348}}, "methods_agree_on_its_energy's_sign": "yes", "r²SCAN+rVV10_structure_of_the_wider_stripes_with_walls_between_two_rows_of_mobile_ions": {"cell_A": [[5.482, -3.165, 0.0], [21.928, 12.6601, 0.0], [0.0, 0.0, 18.0]], "fractional_positions": {"Cu": "0.3366 0.0808 0.4294; 0.3319 0.3357 0.5769; 0.3404 0.5808 0.5706; 0.3255 0.8357 0.4231", "In": "0.6567 0.1661 0.5105; 0.6733 0.4156 0.4858; 0.6788 0.6661 0.4895; 0.6643 0.9156 0.5142", "P": "0.9935 0.0001 0.5664; 0.9958 0.9998 0.4431; 0.0038 0.2533 0.5661; 0.0164 0.2470 0.4429; 0.0050 0.4998 0.5569; 0.0061 0.5001 0.4336; 0.9955 0.7470 0.5571; 0.9830 0.7533 0.4339", "S": "0.9794 0.0794 0.5958; 0.6893 0.0797 0.4105; 0.6887 0.9976 0.5956; 0.9757 0.9241 0.4107; 0.3065 0.9241 0.5967; 0.3188 0.9953 0.4114; 0.9767 0.3370 0.5902; 0.7142 0.3225 0.4065; 0.6910 0.2511 0.5979; 0.9911 0.1698 0.4182; 0.3074 0.1807 0.6051; 0.3359 0.2404 0.4130; 0.9919 0.5797 0.5895; 0.7031 0.5794 0.4042; 0.7000 0.4953 0.5886; 0.9969 0.4241 0.4033; 0.3277 0.4241 0.5893; 0.3210 0.4976 0.4044; 0.9957 0.8225 0.5935; 0.6754 0.8370 0.4098; 0.7027 0.7404 0.5870; 0.9698 0.6807 0.3949; 0.3298 0.6698 0.5818; 0.3046 0.7511 0.4021"}}, "run_times": ["r²SCAN+rVV10 relaxation in VASP, 8 runs (10 to 40 atoms): 423 to 6,636 s each on 32 vCPUs (AMD EPYC, Intel Xeon).", "r²SCAN+rVV10 relaxation in VASP, 2 runs (10 atoms): 433 to 1,283 s each on 16 vCPUs (AMD EPYC, Intel Xeon).", "PBEsol relaxation in VASP, 2 runs (10 atoms): 445 to 708 s each on 8 vCPUs (AMD EPYC).", "PBEsol relaxation in VASP (10 atoms): 620 s on 16 vCPUs (Intel Xeon).", "PBEsol relaxation in VASP, 5 runs (20 to 40 atoms): 158 to 3,045 s each on 32 vCPUs (AMD EPYC, Intel Xeon).", "LDA relaxation in VASP, 2 runs (10 atoms): 532 to 730 s each on 8 vCPUs (AMD EPYC).", "LDA relaxation in VASP (10 atoms): 526 s on 16 vCPUs (Intel Xeon).", "LDA relaxation in VASP, 5 runs (20 to 40 atoms): 161 to 3,436 s each on 32 vCPUs (AMD EPYC, Intel Xeon)."]}